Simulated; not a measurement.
{"formula": "Ba2MoO5", "space_group": "Pna2_1", "property": "pair of antisites", "of": {"defect": "Ba and Mo on each other's sites", "charge": 0}, "method": {"name": "r²SCAN supercell, relaxed in a fixed cell", "program": "dft", "known_error": "It wasn't checked against measurement; in our tests larger cells changed it by up to 0.52 eV, and may change it by more where the two atoms aren't neighbours or leave their sites."}, "notes": ["Only the neutral defect was calculated, though in a crystal with a gap a charged one may cost less.", "An element's sites are numbered in the order in which the structure lists them.", "The remaining notes are on the crystal's structure and ground state.", "In a wide-gap oxide of Ti, V, Nb, Ta, Mo or W, the gap in r²SCAN is typically 0 to 15% below the measured edge of absorption, by our tests."], "values": {"energy_to_exchange_two_nearby_atoms_eV": null}, "structure": {"cell": {"a": 7.474, "b": 11.373, "c": 5.825}, "sites": [["Ba", "4a", 0.0228, 0.2123, 0.0045], ["Ba", "4a", 0.1898, 0.4158, 0.5], ["Mo", "4a", 0.1894, 0.0692, 0.5054], ["O", "4a", 0.0138, 0.0029, 0.7158], ["O", "4a", 0.0354, 0.1958, 0.4754], ["O", "4a", 0.1638, 0.6192, 0.2282], ["O", "4a", 0.182, 0.6138, 0.7467], ["O", "4a", 0.2249, 0.4101, 0.9716]], "relaxed_in": "r²SCAN", "starting_structure": "a guess, made by putting other elements into another crystal's structure, and relaxing or resizing it with learned potentials"}, "ground_state": {"method": "r²SCAN", "program": "dft", "energy_above_hull_meV_per_atom": 0, "magnetic_order": "none"}, "notes_on_the_results": {"notes": ["Its energy isn't settled. Of the 75 atoms over 5.0 Å away, it moves 1 by more than the 0.5 Å that is allowed. The largest such move is O's 1.15 Å, so the supercell may be too small for it, or the crystal unstable. In a supercell of 128 atoms that repeats every 13.6 Å, the calculation gave 6.02 eV for the exchange of Ba2–Mo (3.54 Å). A lone swap's energy in this crystal may be very different, so nothing here counts as a value. A learned potential (PET-OMat) gave DFT its first guess."]}, "run_times": {"this_property": ["The learned potential PET-OMat, relaxations of a supercell with an antisite pair (128 atoms, 6 defect positions): 6.1 min on 16 vCPUs (AMD EPYC).", "r²SCAN relaxation in a fixed cell, 4 runs (128 atoms, 4 k-points): from 59 s (11 steps) to 4.9 min (15 steps) on 16 vCPUs, summing to 12 min.", "r²SCAN single point, 7 runs (128 atoms): from 37 s (2×2×2 k-mesh) to 2.0 min (4 k-points, spin-polarised) on 16 vCPUs, summing to 9.7 min.", "r²SCAN single point, 2 runs (32 atoms): 19 s (16 k-points) and 28 s (32 k-points) on 4 vCPUs (Intel Xeon).", "Together these used 7.5 vCPU-hours.", "Its runs, timed or not, include those on the perfect crystal."]}}